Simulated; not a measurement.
{"series": "Reactions with Si2H6 in the gas: silylation, by its Si–SiH3, at a precursor's acac", "what_changes": "the precursor, which may be a fragment of one or the product of its earlier exchanges, and may never have been made", "about": "These values are gathered from the members' own records, and the series may have further members that aren't given here. A pair of members is compared in the methods that have both. The methods disagree on it if two put it in opposite orders, each by more than any stated margin, and it's otherwise too close to tell if one is within that margin. Signs are counted likewise. A percentage is null where the mean size is within the margin. Agreement between methods doesn't show that they're right.", "quantities": [{"quantity": "the reaction's enthalpy at 298 K, in kJ/mol", "methods_and_checks": ["Single points in def2-TZVPD in PySCF, on ωB97X-D3(BJ) structures (or in a few cases ωB97X-V's) that the learned potential OrbMol-v2 proposed, with harmonic thermal terms. Each is one reaction of free molecules in the gas, which was listed by rule, and the pair may react faster in another way. Against measurements on small molecules, ωB97M-V missed three of our five marks. Its reaction enthalpies are off by 7 kJ/mol on average (8%) in 27 cases with no transition metal, which passed, and by 20 (24%) in 14 with one, which missed. Its 16 rates of abstraction are off threefold on average, which passed. Its 12 other rates are off twentyfold, and their changes between like cases by 106%, which missed. The worst are its only two of transition metals: Ti(NMe2)4 with NH3 is ten million times too slow, for no known reason, and Fe(CO)4 with H2, which changes spin, 20,000 times too fast. Its 20 activation energies are off by 7 kJ/mol (42%), which missed. In that order CCSD(T), which lacks that Ti case, is off by 6%, 16%, elevenfold, eightfold and 21%. Four more cases have no calculated rate. Nearly all the rates are of silanes and germanes, and none is of Mo, W, Ru, Rh or Ir, nor of an exchange between centres, a silylation, an addition to an oxo or a transfer of O."], "members": [{"member": "Co(acac)2 + Si2H6 → Co(SiH3)(acac) + SiH3OC(CH3)(CHC(CH3)(O)) (acac is acetylacetonate, C5H7O2) (Co(acac)2 as a quartet) (Co(SiH3)(acac) as a quartet)", "ωB97M-V": 126.8, "PW6B95-D3(BJ)": 131.5, "PBE0-D3(BJ)": 137.1, "r²SCAN-D4": 135.6}, {"member": "Cu(P(CH3)3)(acac) + Si2H6 → Cu(P(CH3)3)(SiH3) + SiH3OC(CH3)(CHC(CH3)(O)) (acac is acetylacetonate, C5H7O2)", "ωB97M-V": 35.8, "PW6B95-D3(BJ)": 38.7, "PBE0-D3(BJ)": 47.7, "r²SCAN-D4": 60.2}, {"member": "Cu(acac)2 + Si2H6 → Cu(SiH3)(acac) + SiH3OC(CH3)(CHC(CH3)(O)) (acac is acetylacetonate, C5H7O2)", "ωB97M-V": 75.3, "PW6B95-D3(BJ)": 81.6, "PBE0-D3(BJ)": 88.5, "r²SCAN-D4": 88.6}, {"member": "Ir(acac)(CO)2 + Si2H6 → Ir(SiH3)(CO)2 + SiH3OC(CH3)(CHC(CH3)(O)) (acac is acetylacetonate, C5H7O2)", "ωB97M-V": 84.8, "PW6B95-D3(BJ)": 83.1, "PBE0-D3(BJ)": 97.2, "r²SCAN-D4": 102.2}, {"member": "Ir(acac)(cod) + Si2H6 → Ir(SiH3)(cod) + SiH3OC(CH3)(CHC(CH3)(O)) (acac is acetylacetonate, C5H7O2) (cod is 1,5-cyclooctadiene, C8H12)", "note": "Its own record has doubts.", "ωB97M-V": 117.6, "PW6B95-D3(BJ)": 114.1, "PBE0-D3(BJ)": 124.3, "r²SCAN-D4": 130.1}, {"member": "MoO2(acac)2 + Si2H6 → MoO2(SiH3)(acac) + SiH3OC(CH3)(CHC(CH3)(O)) (acac is acetylacetonate, C5H7O2)", "note": "Its own record has doubts.", "ωB97M-V": 49.5, "PW6B95-D3(BJ)": 54.9, "PBE0-D3(BJ)": 61.5, "r²SCAN-D4": 82.0}, {"member": "Ni(acac)2 + Si2H6 → Ni(SiH3)(acac) + SiH3OC(CH3)(CHC(CH3)(O)) (acac is acetylacetonate, C5H7O2) (Ni(acac)2 as a triplet) (Ni(SiH3)(acac) as a triplet)", "note": "Its own record has doubts.", "ωB97M-V": 102.3, "PW6B95-D3(BJ)": 105.1, "PBE0-D3(BJ)": 111.9, "r²SCAN-D4": 109.3}, {"member": "Pt(acac)2 + Si2H6 → Pt(SiH3)(acac) + SiH3OC(CH3)(CHC(CH3)(O)) (acac is acetylacetonate, C5H7O2)", "note": "Its own record has doubts.", "ωB97M-V": 49.1, "PW6B95-D3(BJ)": 58.6, "PBE0-D3(BJ)": 69.3, "r²SCAN-D4": 78.7}, {"member": "Rh(C2H4)2(acac) + Si2H6 → Rh(C2H4)2(SiH3) + SiH3OC(CH3)(CHC(CH3)(O)) (acac is acetylacetonate, C5H7O2)", "note": "Its own record has doubts.", "ωB97M-V": 24.5, "PW6B95-D3(BJ)": 22.9, "PBE0-D3(BJ)": 29.7, "r²SCAN-D4": 37.2}, {"member": "Rh(acac)(cod) + Si2H6 → Rh(SiH3)(cod) + SiH3OC(CH3)(CHC(CH3)(O)) (acac is acetylacetonate, C5H7O2) (cod is 1,5-cyclooctadiene, C8H12)", "note": "Its own record has doubts.", "ωB97M-V": 97.7, "PW6B95-D3(BJ)": 95.8, "PBE0-D3(BJ)": 105.7, "r²SCAN-D4": 116.2}, {"member": "Ru(acac)2(CO)2 + Si2H6 → Ru(SiH3)(acac)(CO)2 + SiH3OC(CH3)(CHC(CH3)(O)) (acac is acetylacetonate, C5H7O2)", "note": "Its own record has doubts.", "ωB97M-V": -28.5, "PW6B95-D3(BJ)": -36.6, "PBE0-D3(BJ)": -32.1, "r²SCAN-D4": -16.8}], "agreement": {"margin": 4.0, "all methods": {"on_each_member's_sign": {"agree": 11, "disagree": 0}, "on_each_pair's_order": {"agree": 52, "disagree": 1, "too_close_to_tell": 2}}, "PW6B95-D3(BJ) against ωB97M-V": {"on_each_member's_sign": {"agree": 11, "disagree": 0}, "on_each_pair's_order": {"agree": 53, "disagree": 0, "too_close_to_tell": 2}, "mean_difference": 1.35, "mean_absolute_difference_as_percent_of_the_mean_size": 6.1, "mean_absolute_difference_in_changes_between_members_as_percent_of_their_mean_size": 11.2}, "PBE0-D3(BJ) against ωB97M-V": {"on_each_member's_sign": {"agree": 11, "disagree": 0}, "on_each_pair's_order": {"agree": 54, "disagree": 0, "too_close_to_tell": 1}, "mean_difference": 9.63, "mean_absolute_difference_as_percent_of_the_mean_size": 14.3, "mean_absolute_difference_in_changes_between_members_as_percent_of_their_mean_size": 12.0}, "r²SCAN-D4 against ωB97M-V": {"on_each_member's_sign": {"agree": 11, "disagree": 0}, "on_each_pair's_order": {"agree": 53, "disagree": 1, "too_close_to_tell": 1}, "mean_difference": 17.1, "mean_absolute_difference_as_percent_of_the_mean_size": 23.8, "mean_absolute_difference_in_changes_between_members_as_percent_of_their_mean_size": 17.9}}}, {"quantity": "the enthalpy of the fastest path's highest saddle over the free reactants at 298 K, in kJ/mol", "methods_and_checks": ["Single points in def2-TZVPD in PySCF, on ωB97X-D3(BJ) structures (or in a few cases ωB97X-V's) that the learned potential OrbMol-v2 proposed, with harmonic thermal terms. Each is one reaction of free molecules in the gas, which was listed by rule, and the pair may react faster in another way. Against measurements on small molecules, ωB97M-V missed three of our five marks. Its reaction enthalpies are off by 7 kJ/mol on average (8%) in 27 cases with no transition metal, which passed, and by 20 (24%) in 14 with one, which missed. Its 16 rates of abstraction are off threefold on average, which passed. Its 12 other rates are off twentyfold, and their changes between like cases by 106%, which missed. The worst are its only two of transition metals: Ti(NMe2)4 with NH3 is ten million times too slow, for no known reason, and Fe(CO)4 with H2, which changes spin, 20,000 times too fast. Its 20 activation energies are off by 7 kJ/mol (42%), which missed. In that order CCSD(T), which lacks that Ti case, is off by 6%, 16%, elevenfold, eightfold and 21%. Four more cases have no calculated rate. Nearly all the rates are of silanes and germanes, and none is of Mo, W, Ru, Rh or Ir, nor of an exchange between centres, a silylation, an addition to an oxo or a transfer of O."], "members": [{"member": "Co(acac)2 + Si2H6 → Co(SiH3)(acac) + SiH3OC(CH3)(CHC(CH3)(O)) (acac is acetylacetonate, C5H7O2) (Co(acac)2 as a quartet) (Co(SiH3)(acac) as a quartet)", "ωB97M-V": 107.9, "PW6B95-D3(BJ)": 105.2, "PBE0-D3(BJ)": 112.0, "r²SCAN-D4": 97.6}, {"member": "Cu(P(CH3)3)(acac) + Si2H6 → Cu(P(CH3)3)(SiH3) + SiH3OC(CH3)(CHC(CH3)(O)) (acac is acetylacetonate, C5H7O2)", "ωB97M-V": 60.0, "PW6B95-D3(BJ)": 55.2, "PBE0-D3(BJ)": 62.5, "r²SCAN-D4": 61.2}, {"member": "Cu(acac)2 + Si2H6 → Cu(SiH3)(acac) + SiH3OC(CH3)(CHC(CH3)(O)) (acac is acetylacetonate, C5H7O2)", "ωB97M-V": 118.8, "PW6B95-D3(BJ)": 112.7, "PBE0-D3(BJ)": 115.5, "r²SCAN-D4": 107.2}, {"member": "Ir(acac)(cod) + Si2H6 → Ir(SiH3)(cod) + SiH3OC(CH3)(CHC(CH3)(O)) (acac is acetylacetonate, C5H7O2) (cod is 1,5-cyclooctadiene, C8H12)", "note": "Its own record has doubts.", "ωB97M-V": 44.7, "PW6B95-D3(BJ)": 39.2, "PBE0-D3(BJ)": 41.8, "r²SCAN-D4": 45.5}, {"member": "MoO2(acac)2 + Si2H6 → MoO2(SiH3)(acac) + SiH3OC(CH3)(CHC(CH3)(O)) (acac is acetylacetonate, C5H7O2)", "note": "Its own record has doubts.", "ωB97M-V": 162.2, "PW6B95-D3(BJ)": 157.6, "PBE0-D3(BJ)": 162.7, "r²SCAN-D4": 172.9}, {"member": "Ni(acac)2 + Si2H6 → Ni(SiH3)(acac) + SiH3OC(CH3)(CHC(CH3)(O)) (acac is acetylacetonate, C5H7O2) (Ni(acac)2 as a triplet) (Ni(SiH3)(acac) as a triplet)", "note": "Its own record has doubts.", "ωB97M-V": 80.3, "PW6B95-D3(BJ)": 80.0, "PBE0-D3(BJ)": 87.2, "r²SCAN-D4": 73.4}, {"member": "Rh(C2H4)2(acac) + Si2H6 → Rh(C2H4)2(SiH3) + SiH3OC(CH3)(CHC(CH3)(O)) (acac is acetylacetonate, C5H7O2)", "note": "Its own record has doubts.", "ωB97M-V": 50.0, "PW6B95-D3(BJ)": 43.0, "PBE0-D3(BJ)": 49.4, "r²SCAN-D4": 48.3}, {"member": "Rh(acac)(cod) + Si2H6 → Rh(SiH3)(cod) + SiH3OC(CH3)(CHC(CH3)(O)) (acac is acetylacetonate, C5H7O2) (cod is 1,5-cyclooctadiene, C8H12)", "note": "Its own record has doubts.", "ωB97M-V": 42.3, "PW6B95-D3(BJ)": 35.9, "PBE0-D3(BJ)": 42.7, "r²SCAN-D4": 42.2}, {"member": "Ru(acac)2(CO)2 + Si2H6 → Ru(SiH3)(acac)(CO)2 + SiH3OC(CH3)(CHC(CH3)(O)) (acac is acetylacetonate, C5H7O2)", "note": "Its own record has doubts.", "ωB97M-V": 126.1, "PW6B95-D3(BJ)": 122.7, "PBE0-D3(BJ)": 128.6, "r²SCAN-D4": 138.6}], "agreement": {"margin": 4.0, "all methods": {"on_each_member's_sign": {"agree": 9, "disagree": 0}, "on_each_pair's_order": {"agree": 33, "disagree": 0, "too_close_to_tell": 3}}, "PW6B95-D3(BJ) against ωB97M-V": {"on_each_member's_sign": {"agree": 9, "disagree": 0}, "on_each_pair's_order": {"agree": 34, "disagree": 0, "too_close_to_tell": 2}, "mean_difference": -4.53, "mean_absolute_difference_as_percent_of_the_mean_size": 5.1, "mean_absolute_difference_in_changes_between_members_as_percent_of_their_mean_size": 4.9}, "PBE0-D3(BJ) against ωB97M-V": {"on_each_member's_sign": {"agree": 9, "disagree": 0}, "on_each_pair's_order": {"agree": 34, "disagree": 0, "too_close_to_tell": 2}, "mean_difference": 1.12, "mean_absolute_difference_as_percent_of_the_mean_size": 3.0, "mean_absolute_difference_in_changes_between_members_as_percent_of_their_mean_size": 7.7}, "r²SCAN-D4 against ωB97M-V": {"on_each_member's_sign": {"agree": 9, "disagree": 0}, "on_each_pair's_order": {"agree": 34, "disagree": 0, "too_close_to_tell": 2}, "mean_difference": -0.6, "mean_absolute_difference_as_percent_of_the_mean_size": 7.0, "mean_absolute_difference_in_changes_between_members_as_percent_of_their_mean_size": 19.6}}}]}